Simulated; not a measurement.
{"subject": "Diffusion of F as an interstitial along the (114)[1-10] symmetric tilt boundary of MoSi2 (C11b)", "series": ["Interstitials diffusing along the (114)[1-10] symmetric tilt boundary of MoSi2 (C11b), in which the moving element changes", "Diffusion of F as an interstitial along grain boundaries of MoSi2 (C11b), in which the boundary changes"], "method": "Plane-wave PAW r²SCAN, at a cutoff of 570 eV, with no spin–orbit coupling, zero-point energy, tunnelling or entropy. The periodic cell has 144 sites and one defect, 9.1 Å from its images. Its size is fixed, as are the atoms at its second boundary, 12.0 Å away. The perfect crystal's cell has 81 sites, and meshes that are about as dense. The perfect crystal's lowest form was also relaxed in r²SCAN in a cell of 432 sites. That changes its lowest energy by -0.17 eV in r²SCAN, -0.16 eV in PBEsol and -0.16 eV in RPBE, and the segregation energies count from there. The perfect crystal's barriers are still the smaller cell's. A learned potential proposed the defect's forms and the hops between them, some of several atoms at once, within about 4.5 Å of the boundary. An optimiser of ours then relaxed on r²SCAN's forces the forms that might be lowest, and the forms and saddles of the lowest routes, aiming at 0.03 eV/Å, on 4 k-points and with a Gaussian smearing of 0.25 eV. Those runs had no spin. Hops in which atoms pass from site to site in a ring round the cell, or that take an antisite about half its width from the rest of the defect, were left out. Each relaxed hop was traced from end to end, in steps that move no atom by more than about 1 Å, so a short one may have no points but its ends and its top. No frequencies were calculated. Each energy is a single point on 29 k-points, with a search for lower electronic states, extrapolated from a smearing of 0.15 eV. There the program solves a few k-points and interpolates to the rest, and the search's trials take a coarser mesh. The other methods are such single points on r²SCAN's deciding structures, on 29 k-points, scaled to their own volume of MoSi2: PBEsol (510 eV, lengths × 0.9978) and RPBE (510 eV, lengths × 1.0101). Lengths, charges and moments are r²SCAN's. A route is a chain of hops that carries F on without end, at least partly along the named direction, and its migration barrier is its highest point over that defect's lowest form. Each migration barrier counts from the lowest state in its own cell, so where the boundary binds the mover it can have a higher one than the crystal and still carry more.", "known_errors": "In random cases without a gap, a second search, twice as hard and on another potential, changed the easiest direction's value by 0.03 eV on average (2% of the mean value), and by over 0.1 eV in 4 of 32, and the other direction's by 0.02 eV on average (1% of the mean value), and by over 0.1 eV in 3 of 32. In tests, mostly of metals' grain boundaries, a new search in a cell of about twice the area changed the easiest direction's value by 0.15 eV on average (8% of the mean value), and by over 0.1 eV in 7 of 12, and the other direction's by 0.13 eV on average (6% of the mean value), and by over 0.1 eV in 3 of 11. One ordered boundary or interface at 0 K isn't a real one, which is more disordered and has many routes. In MoSi2 and WSi2 a defect's energy can converge slowly with the cell's size. So a weak binding's sign may differ at a lower coverage. ", "lab_check": "Too few measurements could be compared to pass or fail our migration barriers in conducting compounds. The mean error of r²SCAN was 1.56 eV for 3 loosely measured activation energies of guests in films of TiN (205% of their size, with all of ours too high). Such measurements disagree widely, and a film may have open gaps between its grains.", "clean_boundary": {"method": "r²SCAN", "crystal": "C11b", "disorientation_deg": 81.73, "energy_J_m2": 1.927, "excess_volume_A": 0.18, "work_of_separation_J_m2": 3.55, "roomiest_hole_radius_A": 2.0, "roomiest_hole_radius_in_the_bulk_A": 1.73, "repeat_in_coincidence_cells": 1, "found_by": "A search of 1,201 trials on interatomic potentials, ranked by the learned PET-MAD, varied the grains' slide, the boundary's number of atoms and its repeat, at the crystal's composition. r²SCAN relaxed the lowest candidates, and this is the lowest of those that ended soundly, or the simplest that ties with it."}, "doubts": ["Some of these results are doubtful; see the notes after them."], "in_the_perfect_crystal": [{"defect": "F as an interstitial", "searched": {"PET-MAD": {"starts": 26, "forms": 2, "paths": 43}, "r²SCAN": {"forms": 2, "paths": 2}}, "forms": [{"form": "A", "F": {"neighbours_A": {"Si": [1.57]}, "next_atom_beyond_those_A": 1.97, "Voronoi_volume_A3": 10.6, "Bader_charge_e": -0.98}, "over_the_lowest_form_eV": {"r²SCAN": 0.0}}, {"form": "B", "F": {"neighbours_A": {"Si": [1.68]}, "next_atom_beyond_those_A": 2.13, "Voronoi_volume_A3": 10.2, "Bader_charge_e": -0.97}, "over_the_lowest_form_eV": {"r²SCAN": 0.08}}], "main_hops": [{"hop": 1, "between_forms": ["A", "B"], "atoms_that_move_A": [["F", 2.01]], "F_at_the_top": {"neighbours_A": {"Si": [1.67, 1.88], "Mo": [2.1]}, "next_atom_beyond_those_A": 2.51, "Voronoi_volume_A3": 10.1, "Bader_charge_e": -1.04}, "top_over_its_two_ends_eV": {"r²SCAN": [0.47, 0.39]}, "top_over_the_lowest_form_eV": {"r²SCAN": 0.47}}], "lowest_route_in_any_direction": {"hops_in_a_repeat": 2, "repeat_A": 3.2, "highest_hop": 1, "migration_barrier_eV": {"r²SCAN": 0.47, "PBEsol": 0.24, "RPBE": 0.29}}}], "at_the_boundary": [{"defect": "F as an interstitial", "searched": {"PET-MAD": {"starts": 175, "forms": 44, "paths": 386}, "r²SCAN": {"forms": 10, "paths": 4, "further_tops_looked_at": 15}}, "forms": [{"form": "A", "F": {"height_A": 0.02, "neighbours_A": {"Si": [1.61]}, "next_atom_beyond_those_A": 2.16, "Voronoi_volume_A3": 13.0, "Bader_charge_e": -0.98}, "atoms_between_sites": ["F", "Si", "Si", "Si"], "host_atoms_well_off_their_sites": 3, "over_the_lowest_form_eV": {"r²SCAN": 0.0}}, {"form": "B", "F": {"height_A": 0.01, "neighbours_A": {"Si": [1.62]}, "next_atom_beyond_those_A": 2.23, "Voronoi_volume_A3": 12.5, "Bader_charge_e": -0.98}, "atoms_between_sites": ["F", "Si"], "host_atoms_well_off_their_sites": 1, "over_the_lowest_form_eV": {"r²SCAN": 0.02}}, {"form": "C", "F": {"height_A": 0.92, "neighbours_A": {"Si": [1.62]}, "next_atom_beyond_those_A": 2.12, "Voronoi_volume_A3": 12.8, "Bader_charge_e": -0.99}, "atoms_between_sites": ["F", "Si", "Si"], "host_atoms_well_off_their_sites": 2, "over_the_lowest_form_eV": {"r²SCAN": 0.04}}, {"form": "D", "F": {"height_A": 0.5, "neighbours_A": {"Si": [1.76, 1.97], "Mo": [2.08]}, "next_atom_beyond_those_A": 2.58, "Voronoi_volume_A3": 11.2, "Bader_charge_e": -0.99}, "over_the_lowest_form_eV": {"r²SCAN": 1.2}}, {"form": "E", "F": {"height_A": 0.86, "neighbours_A": {"Si": [1.73]}, "next_atom_beyond_those_A": 2.1, "Voronoi_volume_A3": 11.8, "Bader_charge_e": -0.93}, "over_the_lowest_form_eV": {"r²SCAN": 1.38}}, {"form": "F", "F": {"height_A": 0.72, "neighbours_A": {"Si": [1.76, 1.92], "Mo": [2.1]}, "next_atom_beyond_those_A": 2.42, "Voronoi_volume_A3": 11.5, "Bader_charge_e": -0.99}, "over_the_lowest_form_eV": {"r²SCAN": 1.76}}], "main_hops": [{"hop": 1, "between_forms": ["B", "D"], "atoms_that_move_A": [["F", 1.82], ["Si", 0.8]], "F_at_the_top": {"height_A": 0.35, "neighbours_A": {"Si": [1.75, 1.83]}, "next_atom_beyond_those_A": 2.39, "Voronoi_volume_A3": 11.3, "Bader_charge_e": -1.03}, "top_over_its_two_ends_eV": {"r²SCAN": [1.76, 0.58]}, "top_over_the_lowest_form_eV": {"r²SCAN": 1.77}}, {"hop": 2, "between_forms": ["B", "E"], "atoms_that_move_A": [["F", 2.53], ["Si", 0.82]], "F_at_the_top": {"height_A": 0.53, "neighbours_A": {"Si": [1.9, 2.13], "Mo": [2.09, 2.17]}, "next_atom_beyond_those_A": 2.77, "Voronoi_volume_A3": 12.0, "Bader_charge_e": -0.93}, "top_over_its_two_ends_eV": {"r²SCAN": [1.94, 0.57]}, "top_over_the_lowest_form_eV": {"r²SCAN": 1.96}}, {"hop": 3, "between_forms": ["F", "E"], "atoms_that_move_A": [["F", 1.74]], "F_at_the_top": {"height_A": 0.64, "neighbours_A": {"Si": [1.78, 2.2, 2.25], "Mo": [2.08]}, "next_atom_beyond_those_A": 2.62, "Voronoi_volume_A3": 11.7, "Bader_charge_e": -0.95}, "top_over_its_two_ends_eV": {"r²SCAN": [0.21, 0.58]}, "top_over_the_lowest_form_eV": {"r²SCAN": 1.97}}, {"hop": 4, "between_forms": ["F", "D"], "atoms_that_move_A": [["F", 1.42]], "F_at_the_top": {"height_A": 0.28, "neighbours_A": {"Si": [1.73, 2.03, 2.29], "Mo": [2.13]}, "next_atom_beyond_those_A": 2.65, "Voronoi_volume_A3": 11.3, "Bader_charge_e": -0.99}, "top_over_its_two_ends_eV": {"r²SCAN": [0.25, 0.82]}, "top_over_the_lowest_form_eV": {"r²SCAN": 2.02}}], "lowest_route_along_[1-10]": {"hops_in_a_repeat": 4, "repeat_A": {"[1-10]": 2.26, "[22-1]": 5.98}, "highest_hop": 4, "migration_barrier_eV": {"r²SCAN": 2.02, "PBEsol": 1.83, "RPBE": 1.85}}, "lowest_route_along_[22-1]": {"hops_in_a_repeat": 4, "repeat_A": {"[1-10]": 2.26, "[22-1]": 5.98}, "highest_hop": 4, "migration_barrier_eV": {"r²SCAN": 2.02, "PBEsol": 1.83, "RPBE": 1.85}}}], "result": {"in the perfect crystal": {"migration_barrier_eV": {"r²SCAN": 0.47, "PBEsol": 0.24, "RPBE": 0.29}}, "along [1-10]": {"migration_barrier_eV": {"r²SCAN": 2.02, "PBEsol": 1.83, "RPBE": 1.85}}, "along [22-1]": {"migration_barrier_eV": {"r²SCAN": 2.02, "PBEsol": 1.83, "RPBE": 1.85}}, "segregation_energy_eV_negative_if_bound": {"r²SCAN": -3.27, "PBEsol": -3.26, "RPBE": -3.23}, "easiest_top_over_the_lowest_state_in_the_perfect_crystal_eV": {"r²SCAN": -1.25, "PBEsol": -1.43, "RPBE": -1.38}, "easiest_direction_less_the_perfect_crystal_eV": {"r²SCAN": 1.55, "PBEsol": 1.59, "RPBE": 1.56}, "agreement": "The methods agree on the sign. In r²SCAN, PBEsol and RPBE the migration barrier is higher along the boundary. They span 0.04 eV, or 3% of the largest.", "with_the_segregation_energy_counted": {"about": "That difference plus the segregation energy is the change in the activation energy of the flux that this defect carries, while it's dilute and in equilibrium with the perfect crystal. A strongly bound one soon fills its sites, and then gains less. Another defect may carry more.", "easiest_direction_less_the_perfect_crystal_eV": {"r²SCAN": -1.72, "PBEsol": -1.67, "RPBE": -1.67}, "agreement": "The methods agree on the sign. In r²SCAN, PBEsol and RPBE that flux has a lower activation energy along the boundary. They span 0.05 eV, or 3% of the largest."}, "log10_rates": {"about": "The common logarithm of (kT/h) exp(−E/kT), per second, with that migration barrier as E. The prefactor is assumed, and entropies and correlation are left out, so it may be off by a few powers of ten. It's for a defect that is already there.", "at_100_C": {"easiest direction": {"r²SCAN": -14.4, "PBEsol": -11.8, "RPBE": -12.1, "spread": 2.6}, "perfect crystal": {"r²SCAN": 6.5, "PBEsol": 9.6, "RPBE": 9.0, "spread": 3.1}}, "at_400_C": {"easiest direction": {"r²SCAN": -2.0, "PBEsol": -0.6, "RPBE": -0.7, "spread": 1.4}, "perfect crystal": {"r²SCAN": 9.6, "PBEsol": 11.4, "RPBE": 11.0, "spread": 1.8}}}}, "structures": {"of": "F as an interstitial, at the boundary, relaxed in r²SCAN", "cell_A": [[6.792, -5.9819, 0.0], [6.792, 5.9819, 0.0], [0.0, 0.0, 24.0344]], "boundary_at_z_A": 12.02, "symbols": "Si Mo Si Si Si Si Mo Si Si Mo Si Si Si Si Mo Si Si Mo Si Si Si Si Mo Si Mo Si Si Mo Si Si Mo Si Si Mo Si Si Mo Si Si Mo Si Si Mo Si Si Mo Si Si Mo Si Si Mo Si Si Mo Si Si Mo Si Si Mo Si Si Mo Mo Si Si Mo Si Si Mo Si Si Mo Si Si Mo Si Si Mo Si Si Mo Si Si Mo Si Si Mo Si Si Mo Si Si Mo Si Si Mo Si Si Mo Si Si Mo Mo Si Si Mo Si Si Mo Si Si Mo Si Si Mo Si Si Mo Si Si Mo Si Si Mo Si Si Mo Si Si Mo Si Si Mo Si Si Mo Si Si Mo Si Si Mo F", "lowest_form_A": [[0.8, 2.63, 0.24], [0.06, 5.03, 0.49], [2.66, 1.52, 0.98], [2.45, 4.25, 1.65], [2.05, 0.12, 22.04], [-0.24, 3.44, 22.35], [-0.24, 0.86, 22.92], [2.27, 4.42, 23.31], [5.33, 2.63, 0.24], [4.58, 5.03, 0.49], [7.18, 1.52, 0.98], [6.98, 4.25, 1.65], [6.58, 0.12, 22.04], [4.29, 3.44, 22.35], [4.29, 0.86, 22.92], [6.79, 4.42, 23.31], [9.86, 2.63, 0.24], [9.11, 5.03, 0.49], [11.71, 1.52, 0.98], [11.51, 4.25, 1.65], [11.11, 0.12, 22.04], [8.82, 3.44, 22.35], [8.82, 0.86, 22.92], [11.32, 4.42, 23.31], [0.23, 0.78, 2.04], [0.16, 3.35, 2.54], [0.2, 5.93, 2.99], [2.44, 2.51, 3.49], [2.44, 5.08, 4.03], [0.17, 1.65, 4.46], [0.18, 4.22, 4.96], [2.43, 0.79, 5.47], [2.43, 3.36, 5.94], [-2.1, 5.93, 6.43], [0.15, 2.51, 6.96], [0.16, 5.09, 7.42], [2.41, 1.65, 7.92], [2.41, 4.22, 8.42], [0.14, 0.81, 8.88], [0.13, 3.38, 9.39], [0.12, 5.95, 9.89], [2.42, 2.52, 10.3], [2.4, 5.1, 10.82], [0.07, 1.64, 11.25], [2.2, 3.34, 12.5], [2.22, 0.95, 12.53], [0.18, 4.47, 11.85], [-0.07, 1.68, 13.69], [2.13, 5.15, 14.16], [2.09, 2.6, 14.7], [2.13, 0.07, 15.16], [-0.16, 3.43, 15.62], [-0.18, 0.89, 16.1], [2.1, 4.32, 16.57], [2.1, 1.75, 17.07], [-0.17, 5.18, 17.54], [-0.18, 2.62, 18.01], [4.35, 0.05, 18.52], [2.08, 3.46, 19.05], [2.08, 0.89, 19.52], [-0.19, 4.33, 20.0], [-0.19, 1.74, 20.5], [2.06, 5.19, 20.94], [2.08, 2.63, 21.44], [4.76, 0.78, 2.04], [4.69, 3.35, 2.54], [4.72, 5.93, 3.0], [6.97, 2.51, 3.49], [6.97, 5.08, 4.03], [4.7, 1.65, 4.47], [4.7, 4.22, 4.96], [6.96, 0.79, 5.47], [6.96, 3.37, 5.94], [2.43, 5.93, 6.44], [4.69, 2.52, 6.97], [4.69, 5.09, 7.44], [6.94, 1.65, 7.91], [6.93, 4.25, 8.44], [4.67, 0.79, 8.86], [4.66, 3.35, 9.36], [4.7, 5.9, 9.98], [7.01, 2.55, 10.29], [6.91, 5.17, 10.85], [4.54, 1.57, 11.25], [6.08, 3.33, 12.29], [6.76, 0.93, 12.49], [4.31, 4.5, 13.08], [4.41, 1.7, 13.7], [6.65, 5.18, 14.1], [6.71, 2.59, 14.58], [6.64, -0.02, 15.0], [4.39, 3.46, 15.58], [4.41, 0.9, 16.1], [6.63, 4.3, 16.54], [6.64, 1.75, 17.03], [4.36, 5.18, 17.55], [4.36, 2.61, 18.02], [8.88, 0.04, 18.52], [6.61, 3.46, 19.04], [6.61, 0.89, 19.5], [4.34, 4.33, 20.0], [4.34, 1.74, 20.5], [6.59, 5.19, 20.94], [6.61, 2.63, 21.44], [9.29, 0.78, 2.04], [9.21, 3.35, 2.54], [9.25, 5.93, 2.99], [11.5, 2.51, 3.49], [11.5, 5.08, 4.03], [9.23, 1.65, 4.46], [9.24, 4.21, 4.96], [11.49, 0.79, 5.48], [11.49, 3.36, 5.94], [6.96, 5.94, 6.43], [9.22, 2.52, 6.94], [9.21, 5.08, 7.42], [11.48, 1.66, 7.92], [11.46, 4.22, 8.42], [9.22, 0.79, 8.86], [9.2, 3.34, 9.28], [9.17, 5.86, 9.96], [11.35, 2.56, 10.38], [11.52, 5.12, 10.83], [9.13, 1.54, 11.26], [11.92, 3.38, 12.64], [11.31, 0.94, 12.51], [8.92, 4.57, 13.28], [8.95, 1.58, 13.7], [11.14, 5.22, 14.15], [11.11, 2.6, 14.66], [11.17, 0.03, 15.07], [8.9, 3.45, 15.55], [8.88, 0.87, 16.1], [11.18, 4.33, 16.55], [11.14, 1.75, 17.05], [8.89, 5.17, 17.57], [8.88, 2.6, 18.03], [13.41, 0.04, 18.51], [11.14, 3.46, 19.04], [11.14, 0.89, 19.51], [8.87, 4.33, 20.0], [8.86, 1.74, 20.5], [11.12, 5.19, 20.94], [11.13, 2.63, 21.44], [2.3, -2.42, 12.03]], "top_of_the_easiest_route_A": [[0.8, 2.63, 0.24], [0.06, 5.03, 0.49], [2.66, 1.52, 0.98], [2.45, 4.25, 1.65], [2.05, 0.12, 22.04], [-0.24, 3.44, 22.35], [-0.24, 0.86, 22.92], [2.27, 4.42, 23.31], [5.33, 2.63, 0.24], [4.58, 5.03, 0.49], [7.18, 1.52, 0.98], [6.98, 4.25, 1.65], [6.58, 0.12, 22.04], [4.29, 3.44, 22.35], [4.29, 0.86, 22.92], [6.79, 4.42, 23.31], [9.86, 2.63, 0.24], [9.11, 5.03, 0.49], [11.71, 1.52, 0.98], [11.51, 4.25, 1.65], [11.11, 0.12, 22.04], [8.82, 3.44, 22.35], [8.82, 0.86, 22.92], [11.32, 4.42, 23.31], [0.26, 0.78, 2.05], [0.18, 3.35, 2.55], [0.23, 5.93, 3.0], [2.48, 2.51, 3.5], [2.49, 5.08, 4.03], [0.22, 1.65, 4.47], [0.23, 4.21, 4.97], [2.49, 0.79, 5.48], [2.49, 3.36, 5.94], [-2.03, 5.93, 6.43], [0.22, 2.51, 6.98], [0.23, 5.09, 7.44], [2.5, 1.64, 7.95], [2.51, 4.29, 8.4], [0.24, 0.79, 8.91], [0.21, 3.36, 9.38], [0.28, 5.87, 9.95], [2.52, 2.72, 10.16], [2.51, 5.12, 10.9], [-0.03, 1.53, 11.3], [1.32, 3.34, 12.18], [1.97, 0.9, 12.77], [-0.44, 4.49, 13.02], [-0.22, 1.68, 13.72], [2.02, 5.18, 14.08], [2.05, 2.63, 14.58], [1.99, 0.04, 15.1], [-0.24, 3.48, 15.56], [-0.24, 0.89, 16.11], [2.04, 4.32, 16.52], [2.03, 1.76, 17.06], [-0.22, 5.18, 17.54], [-0.22, 2.62, 18.01], [4.3, 0.05, 18.52], [2.04, 3.46, 19.04], [2.04, 0.9, 19.51], [-0.22, 4.34, 20.0], [-0.22, 1.74, 20.5], [2.04, 5.2, 20.94], [2.06, 2.63, 21.44], [4.79, 0.78, 2.05], [4.71, 3.35, 2.54], [4.76, 5.93, 3.0], [7.01, 2.51, 3.5], [7.02, 5.08, 4.04], [4.75, 1.65, 4.46], [4.76, 4.22, 4.97], [7.02, 0.79, 5.48], [7.03, 3.36, 5.95], [2.49, 5.93, 6.44], [4.77, 2.52, 6.94], [4.77, 5.1, 7.43], [7.04, 1.65, 7.93], [7.04, 4.25, 8.42], [4.73, 0.75, 8.81], [4.8, 3.37, 9.29], [4.76, 5.85, 10.01], [7.11, 2.62, 10.32], [7.05, 5.1, 10.9], [5.04, 1.54, 10.99], [6.08, 3.37, 12.36], [6.8, 0.94, 12.51], [4.19, 4.45, 13.04], [4.31, 1.63, 13.86], [6.52, 5.17, 14.14], [6.63, 2.61, 14.62], [6.57, 0.03, 15.05], [4.31, 3.46, 15.56], [4.3, 0.87, 16.15], [6.57, 4.32, 16.55], [6.57, 1.76, 17.04], [4.3, 5.19, 17.54], [4.3, 2.62, 18.02], [8.83, 0.05, 18.5], [6.57, 3.46, 19.04], [6.57, 0.89, 19.51], [4.31, 4.34, 20.0], [4.31, 1.74, 20.5], [6.57, 5.2, 20.94], [6.59, 2.63, 21.44], [9.31, 0.78, 2.05], [9.24, 3.35, 2.55], [9.28, 5.93, 2.99], [11.54, 2.51, 3.5], [11.55, 5.08, 4.03], [9.28, 1.65, 4.47], [9.29, 4.22, 4.97], [11.55, 0.79, 5.49], [11.55, 3.36, 5.95], [7.03, 5.94, 6.45], [9.29, 2.52, 6.98], [9.29, 5.09, 7.46], [11.55, 1.65, 7.94], [11.55, 4.22, 8.42], [9.3, 0.8, 8.9], [9.29, 3.36, 9.37], [9.3, 5.82, 10.08], [11.57, 2.53, 10.34], [11.64, 5.08, 10.83], [9.1, 1.6, 11.29], [10.59, 3.4, 12.29], [11.24, 0.95, 12.53], [8.65, 4.42, 13.05], [8.9, 1.72, 13.68], [11.03, 5.18, 14.13], [11.13, 2.62, 14.6], [11.08, 0.04, 15.05], [8.84, 3.46, 15.56], [8.84, 0.89, 16.08], [11.1, 4.31, 16.54], [11.09, 1.76, 17.04], [8.83, 5.18, 17.56], [8.84, 2.61, 18.02], [13.36, 0.05, 18.51], [11.1, 3.46, 19.04], [11.1, 0.89, 19.5], [8.84, 4.33, 20.0], [8.84, 1.74, 20.5], [11.1, 5.19, 20.94], [11.12, 2.63, 21.44], [3.53, 1.93, 11.74]]}, "notes_on_the_results": {"doubts": ["For F as an interstitial, at the boundary: its lowest form also has Si of the clean cell over 0.7 Å from any site, as when the guest pushes an atom aside or takes its place. Its routes don't pass that form, so its barriers assume equilibrium between the forms, and leaving it may take more."]}, "run_times": ["search for forms and paths on the learned potential PET-MAD (145 atoms): 1,936 s on 16 vCPUs (AMD EPYC).", "r²SCAN relaxations of forms, paths and saddles in the DFT code, 5 runs (145 atoms): 33 to 186 s each on one H100.", "force constants on the learned potential PET-MAD, from which DFT's optimiser starts, 4 runs (145 atoms): 40 to 217 s each on 8 vCPUs (AMD EPYC, Intel Xeon).", "search for forms and paths on the learned potential PET-MAD, 8 runs (82 to 145 atoms): 2 to 1,871 s each on 8 vCPUs (AMD EPYC, Intel Xeon).", "r²SCAN single point, with a search for lower electronic states, in the DFT code, 12 runs (145 to 433 atoms): 33 to 85 s each on one H100.", "PBEsol stresses of the perfect crystal, for its lattice, in the DFT code (3 atoms): 20 s on 16 vCPUs (AMD EPYC).", "PBEsol single point, with a search for lower electronic states, in the DFT code, 6 runs (145 to 433 atoms): 23 to 42 s each on one H100.", "RPBE stresses of the perfect crystal, for its lattice, in the DFT code (3 atoms): 19 s on 16 vCPUs (AMD EPYC).", "RPBE single point, with a search for lower electronic states, in the DFT code, 6 runs (145 to 433 atoms): 21 to 42 s each on one H100.", "r²SCAN single point, with a search for lower electronic states, in the DFT code (144 atoms): 765 s on 16 vCPUs (AMD EPYC 9755).", "PBEsol single point, with a search for lower electronic states, in the DFT code (144 atoms): 17 s on one H200.", "RPBE single point, with a search for lower electronic states, in the DFT code (144 atoms): 18 s on one H200.", "r²SCAN relaxations of forms, paths and saddles in the DFT code, 4 runs (82 atoms): 251 to 502 s each on 8 vCPUs (AMD EPYC 9755, Intel Xeon).", "r²SCAN single point, with a search for lower electronic states, in the DFT code, 5 runs (81 to 82 atoms): 350 to 1,269 s each on 8 vCPUs (AMD EPYC, AMD EPYC 9755, Intel Xeon, Intel Xeon 6975P-C).", "PBEsol single point, with a search for lower electronic states, in the DFT code, 4 runs (81 to 82 atoms): 134 to 253 s each on 8 vCPUs (AMD EPYC, AMD EPYC 9755).", "RPBE single point, with a search for lower electronic states, in the DFT code, 4 runs (81 to 82 atoms): 151 to 227 s each on 8 vCPUs (AMD EPYC, AMD EPYC 9755).", "r²SCAN relaxation (82 atoms): 84 s on 8 vCPUs (AMD EPYC).", "rev-vdW-DF2 stresses of the perfect crystal, for its lattice, in the DFT code (3 atoms): 36 s on 16 vCPUs (Intel Xeon).", "rev-vdW-DF2 single point, with a search for lower electronic states, in the DFT code, 2 runs (81 to 82 atoms): 183 to 249 s each on 8 vCPUs (AMD EPYC, Intel Xeon).", "r²SCAN relaxation (433 atoms): 38 s on one H100.", "rev-vdW-DF2 single point, with a search for lower electronic states, in the DFT code, 2 runs (432 to 433 atoms): 29 to 45 s each on one H100."]}